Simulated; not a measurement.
{"material": "R-3m B₆P(01-12) on P2₁/m V₂O₅(001)", "family": "junctions of semiconductors and insulators", "design": {"substrate": "V2O5", "film": "B6P", "fit": 1}, "method": "One abrupt interface between two stoichiometric slabs in vacuum, at 0 K, with the film strained to the substrate. Indices are on the axes of each space group's standard setting. Each crystal was relaxed beforehand in r²SCAN+rVV10 in VASP. The learned potential PET-MAD ranked its faces and endings, and with D3 chose the arrangement, and but for magnetic metals and some other magnets set the film's thinning and inner displacements and each slab's far face, which DFT holds as they are. r²SCAN+rVV10 in our DFT code (PAW, 480 eV, dipole correction) relaxed up to 6 Å on each side of the interface, and the same atoms of each slab alone, for up to three pairs of endings. The values are those of the pair with the highest work of separation less the cost of its two cuts, which is the potential's less what the bare slabs gain in DFT. Band edges are those of the unstrained bulk crystals in HSE06, plus any spin–orbit shift from r²SCAN in VASP, lined up by the atoms' potentials in each slab's middle, and followed to the interface along any field there.", "check_against_measurements": {"summary": "The valence offsets were compared with published measurements on 103 pairs, whatever face was measured, and the conduction offsets on 40, many of them derived from measured gaps. They were 0.91 and 0.93 eV off (root mean square). Half of the valence offsets were within 0.38 eV, but 19 missed by over 1 eV, and the worst by 3.9 eV. Sorted afterwards, those with a face that is said to be made neutral by a partly filled plane, or with a warning of a field, did no better than predicting no change, and those with a gap of over 6 eV were about 1.2 eV off. The work and the dipole are unchecked. About a fifth of the library was added after this comparison: most of its magnets, ordered alloys and semimetals, every crystal of over 24 atoms, and those with Pr, Nd or a noble gas.", "properties": {"valence offset": {"bar": "missed, with a mean error in a change of 0.92 eV, against a bar of 0.35 and 1.76 for predicting no change", "least_change_taken_as_resolved": "0.95 eV"}, "conduction offset": {"bar": "missed, with a mean error in a change of 0.70 eV, against a bar of 0.35 and 1.42 for predicting no change", "least_change_taken_as_resolved": "0.95 eV"}}}, "warnings": ["Nothing tests how far the two crystals would react in time, or whether this interface could be grown. Other faces, endings or oxygen contents can give very different values."], "caution": "Some of these results are doubtful; see the notes after them.", "substrate": {"formula": "V2O5", "space_group": "P2_1/m", "lattice_lengths_A": [6.248, 3.549, 6.996], "face": "(001)", "cells_in_the_ending": 1, "outer_planes_before_relaxing": "O, VO at 1.5 Å, O₂ at 2.2 Å, V at 2.8 Å", "on_the_relaxed_bare_face": "each element's outermost atom lies at a depth of 0.0 Å for O and 1.5 Å for V", "hse06_gap_eV": 2.83, "r2scan_rvv10_gap_without_spin_orbit_coupling_eV": 1.75, "spin_orbit_coupling_included": false, "bare_ionisation_energy_eV": 9.77, "bare_electron_affinity_eV": 6.94}, "film": {"formula": "B6P", "space_group": "R-3m", "lattice_lengths_A": [5.972, 5.972, 11.814], "face": "(01-12)", "cells_in_the_ending": 1, "outer_planes_before_relaxing": "B₃, P at 0.7 Å, B₃ at 1.1 Å, B₃ at 1.7 Å", "on_the_relaxed_bare_face": "each element's outermost atom lies at a depth of 0.0 Å for B and 0.4 Å for P", "note": "The lattice lengths are the unstrained crystal's, and the bare levels the strained film's.", "hse06_gap_eV": 3.2, "r2scan_rvv10_gap_without_spin_orbit_coupling_eV": 2.64, "spin_orbit_coupling_included": false, "bare_ionisation_energy_eV": 6.9, "bare_electron_affinity_eV": 3.7}, "fit": "2 cells of B₆P(01-12) on 3 of V₂O₅(001), with [2-1-10] along [100], in 66.5 Å² and 266 atoms; the film is strained by +4.6% and +1.7% in the plane and −1.0% along its normal", "values": {"valence_offset_eV": 0.39, "conduction_offset_eV": 0.76, "work_of_separation_J_per_m2": 2.14, "shortest_distance_across_A": 1.36, "interface_dipole_eV": -2.48, "alignment": "staggered (type II), with the lower conduction edge in V₂O₅ and the higher valence edge in B₆P"}, "standard_errors": {}, "definitions": {"valence_offset_eV": "The film's valence edge less the substrate's.", "conduction_offset_eV": "The film's conduction edge less the substrate's.", "work_of_separation_J_per_m2": "The energy to part the interface into two relaxed slabs, with the film still strained.", "shortest_distance_across_A": "The shortest distance between an atom of the substrate and one of the film.", "interface_dipole_eV": "How far joining raises the film's levels against the substrate's, from where a common vacuum level puts them."}, "search": ["the learned potential PET-MAD, with D3's dispersion, relaxed 32 placings, and has a work of separation of 2.59 J/m² for this one", "V₂O₅ ends, before relaxing and in one cell of its face, in O, VO at 1.5 Å, O₂ at 2.2 Å, V at 2.8 Å", "B₆P ends, before relaxing and in one cell of its face, in B₃, P at 0.7 Å, B₃ at 1.1 Å, B₃ at 1.7 Å"], "other_endings": [], "bonding": "shortest distance across 1.36 Å (B–O, the film's atom first); contacts within 1.17 times their covalent radii and 0.7 Å of both atoms' shortest: B–O 7.5 per nm² at 1.36–1.42 Å, P–O 1.5 per nm² at 1.54 Å, P–V 1.5 per nm² at 2.44 Å", "structure": {"cell_A": [[0.0, 6.248, 0.0], [-10.647, 0.0, 0.0], [0.0, 0.0, 53.76]], "symbols": "O O V O O V O O V O O V O O O O V O O V O O V O O V O O O O V O O V O O V O O V O O O O V O O V O O V O O V O O O O V O O V O O V O O V O O O O V O O V O O V O O V O O O O V O O V O O V O O V O O O O V O O V O O V O O V O O O O V O O V O O V O O V O O B B B P B B B B B B P B B B B B B P B B B B B B P B B B B B B P B B B B B B P B B B B B B P B B B B B B P B B B B B B P B B B B B B P B B B B B B P B B B B B B P B B B B B B P B B B B B B P B B B B B B P B B B B B B P B B B B B B P B B B B B B P B B B B B B P B B B B B B P B B B", "substrate_atoms": 126, "positions_from_the_learned_potential_A": [[-4.43, 1.88, 7.04], [-4.44, 5.88, 8.42], [-4.43, 1.48, 8.54], [-6.21, 1.51, 9.15], [-4.44, 3.38, 9.28], [-4.44, 4.91, 9.84], [-6.21, 5.21, 10.3], [-4.44, 0.82, 10.78], [-6.21, 1.13, 11.23], [-6.21, 2.66, 11.75], [-4.44, 4.53, 11.93], [-6.21, 4.57, 12.53], [-6.21, 0.15, 12.66], [-4.44, 1.95, 14.03], [-6.21, 4.15, 14.04], [-4.44, 5.95, 15.41], [-4.44, 1.55, 15.55], [-6.21, 1.56, 16.15], [-4.44, 3.43, 16.31], [-4.44, 4.97, 16.84], [-6.21, 5.29, 17.31], [-4.44, 0.85, 17.75], [-6.21, 1.16, 18.22], [-6.21, 2.71, 18.75], [-4.44, 4.58, 18.91], [-6.21, 4.58, 19.51], [-6.21, 0.19, 19.65], [-4.44, 1.99, 21.02], [-6.21, 4.18, 21.03], [-4.4, 6.03, 22.65], [-4.5, 1.68, 22.55], [-6.2, 1.55, 23.21], [-4.43, 3.47, 23.38], [-4.35, 5.0, 23.98], [-6.21, 5.33, 24.55], [-4.37, 0.81, 25.12], [-6.21, 0.98, 25.43], [-6.18, 2.68, 25.68], [-4.44, 4.53, 26.02], [-6.15, 4.28, 26.22], [-6.12, 0.63, 27.2], [-6.77, 4.13, 27.89], [-0.88, 1.88, 7.04], [-0.89, 5.88, 8.42], [-0.89, 1.48, 8.54], [-2.66, 1.51, 9.15], [-0.89, 3.38, 9.28], [-0.89, 4.91, 9.84], [-2.66, 5.21, 10.3], [-0.89, 0.82, 10.78], [-2.67, 1.13, 11.23], [-2.66, 2.66, 11.75], [-0.89, 4.53, 11.93], [-2.66, 4.57, 12.53], [-2.66, 0.15, 12.66], [-0.89, 1.95, 14.03], [-2.66, 4.15, 14.04], [-0.89, 5.95, 15.41], [-0.89, 1.55, 15.55], [-2.66, 1.56, 16.15], [-0.89, 3.43, 16.31], [-0.89, 4.97, 16.84], [-2.66, 5.29, 17.31], [-0.89, 0.85, 17.75], [-2.66, 1.16, 18.22], [-2.66, 2.71, 18.75], [-0.89, 4.58, 18.91], [-2.66, 4.58, 19.51], [-2.66, 0.19, 19.65], [-0.89, 1.99, 21.02], [-2.66, 4.18, 21.03], [-0.9, 6.06, 22.5], [-0.89, 1.77, 22.55], [-2.66, 1.63, 23.22], [-0.89, 3.51, 23.32], [-0.93, 5.09, 23.84], [-2.61, 5.3, 24.49], [-0.9, 0.64, 25.08], [-2.65, 1.24, 24.99], [-2.48, 2.67, 25.76], [-0.89, 4.47, 26.66], [-2.58, 4.15, 27.16], [-3.17, 5.74, 27.82], [-3.52, 2.87, 27.96], [-7.98, 1.88, 7.04], [-7.99, 5.88, 8.42], [-7.98, 1.48, 8.54], [-9.76, 1.51, 9.15], [-7.99, 3.38, 9.28], [-7.99, 4.91, 9.84], [-9.76, 5.21, 10.3], [-7.99, 0.82, 10.78], [-9.76, 1.13, 11.23], [-9.76, 2.66, 11.75], [-7.99, 4.53, 11.93], [-9.76, 4.57, 12.53], [-9.76, 0.15, 12.66], [-7.99, 1.95, 14.03], [-9.76, 4.15, 14.04], [-7.99, 5.95, 15.41], [-7.99, 1.55, 15.55], [-9.76, 1.56, 16.15], [-7.99, 3.43, 16.31], [-7.99, 4.97, 16.84], [-9.76, 5.29, 17.31], [-7.99, 0.85, 17.75], [-9.76, 1.16, 18.22], [-9.76, 2.71, 18.75], [-7.99, 4.58, 18.91], [-9.76, 4.58, 19.51], [-9.76, 0.19, 19.65], [-7.99, 1.99, 21.02], [-9.76, 4.18, 21.03], [-8.02, 6.02, 22.62], [-7.92, 1.66, 22.54], [-9.76, 1.57, 23.18], [-8.0, 3.45, 23.3], [-8.06, 4.95, 23.93], [-9.85, 5.25, 24.56], [-8.03, 0.82, 25.11], [-9.77, 1.15, 24.95], [-9.94, 2.65, 25.59], [-8.02, 4.46, 25.8], [-9.64, 4.24, 26.63], [-9.34, 5.8, 27.48], [-9.29, 3.1, 27.89], [-6.18, 1.02, 46.72], [-2.25, 0.21, 46.6], [-2.25, 1.82, 46.6], [-5.07, 4.14, 46.34], [-6.11, 5.76, 45.86], [-6.11, 2.52, 45.86], [-3.42, 1.02, 45.52], [-5.13, 1.01, 45.36], [-2.43, 2.5, 45.05], [-2.43, 5.78, 45.05], [-3.45, 4.14, 44.76], [-6.24, 1.99, 44.15], [-6.25, 0.04, 44.15], [-2.43, 1.02, 44.03], [-4.29, 4.14, 43.04], [-5.78, 3.16, 42.93], [-5.78, 5.12, 42.93], [-3.31, 1.02, 42.32], [-4.3, 2.7, 42.0], [-4.29, 5.58, 42.0], [-6.87, 4.14, 41.71], [-3.31, 4.14, 41.52], [-5.89, 5.58, 41.23], [-5.89, 2.7, 41.23], [-6.86, 1.01, 40.9], [-4.4, 5.11, 40.3], [-4.4, 3.17, 40.3], [-5.89, 4.14, 40.19], [-2.43, 1.02, 39.2], [-3.92, 0.05, 39.08], [-3.93, 1.99, 39.08], [-6.78, 4.14, 38.48], [-2.44, 5.83, 38.15], [-2.44, 2.46, 38.15], [-5.01, 1.02, 37.86], [-6.78, 1.02, 37.67], [-4.03, 2.45, 37.38], [-4.03, 5.83, 37.38], [-5.01, 4.14, 37.05], [-2.54, 1.99, 36.45], [-2.54, 0.04, 36.45], [-4.03, 1.02, 36.33], [-5.9, 4.14, 35.34], [-7.39, 3.17, 35.23], [-7.39, 5.11, 35.23], [-4.92, 1.02, 34.63], [-5.9, 2.7, 34.3], [-5.9, 5.58, 34.3], [-3.15, 4.14, 34.01], [-4.92, 4.14, 33.81], [-7.5, 5.58, 33.53], [-7.49, 2.7, 33.53], [-3.15, 1.01, 33.23], [-6.01, 5.11, 32.59], [-6.03, 3.16, 32.59], [-2.17, 4.14, 32.5], [-4.04, 1.02, 31.55], [-5.53, 0.04, 31.37], [-5.56, 1.96, 31.37], [-3.07, 4.14, 30.82], [-4.0, 5.84, 30.51], [-4.05, 2.45, 30.53], [-6.6, 0.99, 30.07], [-3.04, 1.04, 30.11], [-5.61, 2.4, 29.68], [-5.56, 5.81, 29.7], [-6.47, 4.12, 29.42], [-4.07, 1.95, 28.84], [-3.93, 0.14, 28.8], [-5.61, 0.89, 28.5], [-0.86, 1.02, 46.72], [-7.57, 0.21, 46.6], [-7.57, 1.82, 46.6], [-10.4, 4.14, 46.34], [-0.79, 5.76, 45.86], [-0.79, 2.52, 45.86], [-8.74, 1.02, 45.52], [-10.46, 1.01, 45.36], [-7.75, 2.5, 45.05], [-7.75, 5.78, 45.05], [-8.78, 4.14, 44.76], [-0.92, 1.99, 44.15], [-0.92, 0.04, 44.15], [-7.75, 1.02, 44.03], [-9.61, 4.14, 43.04], [-0.46, 3.16, 42.93], [-0.46, 5.12, 42.93], [-8.63, 1.02, 42.32], [-9.62, 2.7, 42.0], [-9.62, 5.58, 42.0], [-1.54, 4.14, 41.71], [-8.64, 4.14, 41.52], [-0.56, 5.58, 41.23], [-0.56, 2.7, 41.23], [-1.54, 1.01, 40.9], [-9.72, 5.11, 40.3], [-9.72, 3.17, 40.3], [-0.57, 4.14, 40.19], [-7.75, 1.02, 39.2], [-9.25, 0.05, 39.08], [-9.25, 1.99, 39.08], [-1.45, 4.14, 38.48], [-7.76, 5.83, 38.15], [-7.76, 2.46, 38.15], [-10.33, 1.02, 37.86], [-1.46, 1.02, 37.67], [-9.35, 2.45, 37.38], [-9.35, 5.83, 37.38], [-10.33, 4.14, 37.05], [-7.86, 1.99, 36.45], [-7.86, 0.04, 36.45], [-9.36, 1.02, 36.33], [-0.57, 4.14, 35.34], [-2.07, 3.17, 35.23], [-2.07, 5.11, 35.23], [-10.24, 1.02, 34.63], [-0.58, 2.7, 34.3], [-0.58, 5.58, 34.3], [-8.48, 4.14, 34.01], [-10.24, 4.14, 33.81], [-2.17, 5.58, 33.53], [-2.17, 2.7, 33.53], [-8.47, 1.01, 33.19], [-0.67, 5.12, 32.6], [-0.67, 3.17, 32.62], [-7.51, 4.15, 32.47], [-9.33, 1.02, 31.46], [-0.19, 0.04, 31.39], [-0.2, 2.0, 31.44], [-8.38, 4.17, 30.73], [-9.37, 5.85, 30.37], [-9.38, 2.49, 30.48], [-1.31, 1.05, 30.25], [-8.38, 1.05, 29.93], [-0.4, 2.52, 29.77], [-0.39, 5.85, 29.68], [-1.39, 4.17, 29.33], [-9.59, 2.06, 28.8], [-9.57, 0.22, 28.68], [-0.39, 1.1, 28.83]], "relaxed_positions_A": [[-4.43, 1.88, 7.04], [-4.44, 5.88, 8.42], [-4.43, 1.48, 8.54], [-6.21, 1.51, 9.15], [-4.44, 3.38, 9.28], [-4.44, 4.91, 9.84], [-6.21, 5.21, 10.3], [-4.44, 0.82, 10.78], [-6.21, 1.13, 11.23], [-6.21, 2.66, 11.75], [-4.44, 4.53, 11.93], [-6.21, 4.57, 12.53], [-6.21, 0.15, 12.66], [-4.44, 1.95, 14.03], [-6.21, 4.15, 14.04], [-4.44, 5.95, 15.41], [-4.44, 1.55, 15.55], [-6.21, 1.56, 16.15], [-4.44, 3.43, 16.31], [-4.44, 4.97, 16.84], [-6.21, 5.29, 17.31], [-4.44, 0.85, 17.75], [-6.21, 1.16, 18.22], [-6.21, 2.71, 18.75], [-4.44, 4.58, 18.91], [-6.21, 4.58, 19.51], [-6.21, 0.19, 19.65], [-4.44, 1.99, 21.02], [-6.21, 4.18, 21.03], [-4.4, 6.02, 22.6], [-4.49, 1.67, 22.55], [-6.2, 1.57, 23.21], [-4.39, 3.46, 23.36], [-4.36, 5.0, 23.95], [-6.19, 5.3, 24.48], [-4.39, 0.81, 25.05], [-6.19, 1.11, 25.35], [-6.16, 2.71, 25.77], [-4.46, 4.53, 26.02], [-6.14, 4.46, 26.3], [-6.12, 0.41, 27.15], [-6.89, 4.04, 27.92], [-0.88, 1.88, 7.04], [-0.89, 5.88, 8.42], [-0.89, 1.48, 8.54], [-2.66, 1.51, 9.15], [-0.89, 3.38, 9.28], [-0.89, 4.91, 9.84], [-2.66, 5.21, 10.3], [-0.89, 0.82, 10.78], [-2.67, 1.13, 11.23], [-2.66, 2.66, 11.75], [-0.89, 4.53, 11.93], [-2.66, 4.57, 12.53], [-2.66, 0.15, 12.66], [-0.89, 1.95, 14.03], [-2.66, 4.15, 14.04], [-0.89, 5.95, 15.41], [-0.89, 1.55, 15.55], [-2.66, 1.56, 16.15], [-0.89, 3.43, 16.31], [-0.89, 4.97, 16.84], [-2.66, 5.29, 17.31], [-0.89, 0.85, 17.75], [-2.66, 1.16, 18.22], [-2.66, 2.71, 18.75], [-0.89, 4.58, 18.91], [-2.66, 4.58, 19.51], [-2.66, 0.19, 19.65], [-0.89, 1.99, 21.02], [-2.66, 4.18, 21.03], [-0.88, 6.05, 22.49], [-0.87, 1.81, 22.56], [-2.64, 1.59, 23.21], [-0.88, 3.51, 23.31], [-0.92, 5.12, 23.84], [-2.62, 5.31, 24.51], [-0.9, 0.63, 25.03], [-2.64, 1.21, 24.99], [-2.43, 2.64, 25.77], [-0.86, 4.44, 26.7], [-2.55, 4.07, 27.17], [-3.15, 5.64, 27.85], [-3.57, 2.8, 27.94], [-7.98, 1.88, 7.04], [-7.99, 5.88, 8.42], [-7.98, 1.48, 8.54], [-9.76, 1.51, 9.15], [-7.99, 3.38, 9.28], [-7.99, 4.91, 9.84], [-9.76, 5.21, 10.3], [-7.99, 0.82, 10.78], [-9.76, 1.13, 11.23], [-9.76, 2.66, 11.75], [-7.99, 4.53, 11.93], [-9.76, 4.57, 12.53], [-9.76, 0.15, 12.66], [-7.99, 1.95, 14.03], [-9.76, 4.15, 14.04], [-7.99, 5.95, 15.41], [-7.99, 1.55, 15.55], [-9.76, 1.56, 16.15], [-7.99, 3.43, 16.31], [-7.99, 4.97, 16.84], [-9.76, 5.29, 17.31], [-7.99, 0.85, 17.75], [-9.76, 1.16, 18.22], [-9.76, 2.71, 18.75], [-7.99, 4.58, 18.91], [-9.76, 4.58, 19.51], [-9.76, 0.19, 19.65], [-7.99, 1.99, 21.02], [-9.76, 4.18, 21.03], [-8.01, 6.02, 22.61], [-7.93, 1.65, 22.54], [-9.77, 1.52, 23.22], [-8.01, 3.43, 23.29], [-8.02, 4.94, 23.93], [-9.84, 5.22, 24.6], [-7.98, 0.8, 25.07], [-9.75, 1.08, 25.0], [-9.95, 2.6, 25.64], [-8.0, 4.44, 25.79], [-9.65, 4.19, 26.57], [-9.29, 5.83, 27.42], [-9.29, 3.12, 27.95], [-6.23, 0.95, 46.75], [-2.3, 0.14, 46.63], [-2.29, 1.76, 46.63], [-5.12, 4.07, 46.37], [-6.15, 5.69, 45.89], [-6.15, 2.45, 45.89], [-3.46, 0.95, 45.55], [-5.18, 0.95, 45.39], [-2.47, 2.43, 45.07], [-2.47, 5.71, 45.08], [-3.5, 4.07, 44.79], [-6.29, 1.92, 44.18], [-6.29, -0.03, 44.18], [-2.47, 0.95, 44.06], [-4.33, 4.07, 43.07], [-5.83, 3.09, 42.96], [-5.83, 5.05, 42.96], [-3.35, 0.95, 42.35], [-4.34, 2.63, 42.03], [-4.34, 5.51, 42.03], [-6.91, 4.07, 41.74], [-3.36, 4.07, 41.55], [-5.93, 5.51, 41.26], [-5.93, 2.64, 41.26], [-6.91, 0.95, 40.93], [-4.44, 5.04, 40.33], [-4.44, 3.1, 40.33], [-5.94, 4.07, 40.21], [-2.48, 0.95, 39.22], [-3.97, -0.02, 39.11], [-3.97, 1.92, 39.11], [-6.82, 4.07, 38.51], [-2.48, 5.76, 38.18], [-2.48, 2.39, 38.18], [-5.06, 0.95, 37.89], [-6.82, 0.95, 37.69], [-4.07, 2.38, 37.41], [-4.07, 5.76, 37.41], [-5.05, 4.07, 37.07], [-2.58, 1.92, 36.47], [-2.59, -0.02, 36.47], [-4.08, 0.95, 36.36], [-5.94, 4.07, 35.37], [-7.43, 3.1, 35.26], [-7.44, 5.04, 35.26], [-4.96, 0.95, 34.65], [-5.95, 2.63, 34.32], [-5.95, 5.51, 34.33], [-3.2, 4.07, 34.04], [-4.97, 4.07, 33.84], [-7.54, 5.51, 33.56], [-7.54, 2.64, 33.55], [-3.2, 0.95, 33.25], [-6.05, 5.04, 32.61], [-6.07, 3.09, 32.6], [-2.22, 4.07, 32.51], [-4.08, 0.94, 31.57], [-5.56, -0.04, 31.38], [-5.59, 1.88, 31.38], [-3.11, 4.07, 30.82], [-4.03, 5.77, 30.52], [-4.1, 2.37, 30.52], [-6.63, 0.91, 30.06], [-3.07, 0.97, 30.12], [-5.64, 2.31, 29.66], [-5.58, 5.73, 29.69], [-6.49, 4.04, 29.4], [-4.09, 1.87, 28.81], [-3.94, 0.06, 28.8], [-5.61, 0.75, 28.42], [-0.9, 0.95, 46.75], [-7.62, 0.14, 46.63], [-7.62, 1.76, 46.63], [-10.44, 4.07, 46.37], [-0.83, 5.69, 45.89], [-0.83, 2.45, 45.89], [-8.79, 0.95, 45.55], [-10.5, 0.95, 45.39], [-7.8, 2.43, 45.07], [-7.8, 5.71, 45.08], [-8.82, 4.07, 44.79], [-0.97, 1.92, 44.18], [-0.97, -0.03, 44.18], [-7.8, 0.95, 44.06], [-9.66, 4.07, 43.07], [-0.5, 3.09, 42.96], [-0.5, 5.05, 42.96], [-8.68, 0.95, 42.35], [-9.66, 2.63, 42.03], [-9.66, 5.51, 42.03], [-1.59, 4.07, 41.74], [-8.68, 4.07, 41.55], [-0.61, 5.51, 41.26], [-0.61, 2.64, 41.26], [-1.59, 0.95, 40.93], [-9.76, 5.04, 40.33], [-9.77, 3.1, 40.33], [-0.61, 4.07, 40.21], [-7.8, 0.95, 39.22], [-9.29, -0.02, 39.11], [-9.3, 1.92, 39.11], [-1.5, 4.07, 38.51], [-7.81, 5.76, 38.18], [-7.8, 2.39, 38.18], [-10.38, 0.95, 37.89], [-1.5, 0.95, 37.69], [-9.4, 2.38, 37.41], [-9.4, 5.76, 37.41], [-10.38, 4.07, 37.07], [-7.91, 1.92, 36.47], [-7.91, -0.02, 36.47], [-9.4, 0.95, 36.36], [-0.62, 4.07, 35.37], [-2.11, 3.1, 35.26], [-2.11, 5.04, 35.26], [-10.29, 0.95, 34.65], [-0.62, 2.63, 34.32], [-0.62, 5.51, 34.33], [-8.52, 4.07, 34.04], [-10.29, 4.07, 33.84], [-2.22, 5.51, 33.56], [-2.22, 2.64, 33.55], [-8.52, 0.94, 33.2], [-0.71, 5.04, 32.61], [-0.71, 3.1, 32.64], [-7.57, 4.08, 32.49], [-9.36, 0.95, 31.46], [-0.22, -0.04, 31.39], [-0.23, 1.93, 31.45], [-8.41, 4.1, 30.74], [-9.4, 5.79, 30.35], [-9.41, 2.42, 30.49], [-1.34, 0.98, 30.28], [-8.42, 0.99, 29.9], [-0.42, 2.46, 29.79], [-0.41, 5.79, 29.67], [-1.42, 4.1, 29.34], [-9.6, 2.04, 28.78], [-9.58, 0.17, 28.61], [-0.42, 1.05, 28.83]], "largest_force_eV_per_A": 0.07}, "notes_on_the_results": {"warnings": ["The joined cell has next to no gap in r²SCAN, so the offsets depend on how the states there are filled.", "The joined cell has rearranged, moving an atom of O in V₂O₅ by 1.7 Å, and another search could end elsewhere.", "The crystals have begun to react or mix, and the values include that. These atoms have lost at least half of their shortest bonds to their own crystal, and are bonded to the other: 3 O of V₂O₅ (from V to B)."]}, "run_times": ["structure search with the learned potential PET-MAD and D3 (266 atoms): 1,172 s on 16 vCPUs (AMD EPYC).", "r²SCAN+rVV10 potentials and edges of a bulk crystal in our DFT code, 2 runs (14 atoms): 3 to 6 s each on 16 vCPUs (AMD EPYC).", "HSE06 band edges of a bulk crystal in our DFT code, 2 runs (14 atoms): 8 to 11 s each on 16 vCPUs (AMD EPYC).", "r²SCAN+rVV10 relaxation of a slab in our DFT code, 3 runs (126 to 266 atoms): 82 to 1,574 s each on 16 vCPUs (AMD EPYC).", "r²SCAN+rVV10 single point of a slab in our DFT code, 3 runs (126 to 266 atoms): 30 to 273 s each on 16 vCPUs (AMD EPYC, Intel Xeon)."]}